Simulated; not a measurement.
{"material": "Fm-3m CoSi₂(111) on P-3m1 HfS₂(0001)", "family": "metals on semiconductors and insulators", "design": {"substrate": "HfS2", "film": "CoSi2", "fit": 1}, "method": "One abrupt interface between two stoichiometric slabs in vacuum, at 0 K, with the film strained to the substrate. Indices are on the axes of each space group's standard setting. Each crystal was relaxed beforehand in r²SCAN+rVV10 in VASP. The learned potential PET-MAD ranked its faces and endings, and with D3 chose the arrangement, and but for magnetic metals and some other magnets set the film's thinning and inner displacements and each slab's far face, which DFT holds as they are. r²SCAN+rVV10 in our DFT code (PAW, 480 eV, dipole correction) relaxed up to 6 Å on each side of the interface, and the same atoms of each slab alone, for up to three pairs of endings. The values are those of the pair with the highest work of separation less the cost of its two cuts, which is the potential's less what the bare slabs gain in DFT. Band edges are those of the unstrained bulk crystals in HSE06, plus any spin–orbit shift from r²SCAN in VASP, lined up by the atoms' potentials in each slab's middle, and followed to the interface along any field there.", "check_against_measurements": {"summary": "The barriers were compared with published measurements on 249 pairs, whatever face was measured and with a pair's two barriers related by its measured gap, and were 0.45 eV off for electrons and 0.53 for holes (root mean square), with the largest misses on wide gaps. Their differences between two substrates under one metal beat predicting none, though for electrons only narrowly without the gaps of over 5 eV, but those between two metals on one substrate didn't: they were 0.44 eV off against 0.38, though 70% of those measured at 0.2 eV or more had the right sign. The works were compared with those of 62 pairs, mostly from liquid drops on ceramics or glass and then raised by 28% (the median by which the solid metals' calculated surface energies exceed their liquids' measured surface tensions), and were 0.76 J/m² too high on average, most of all on nitrides, SiC and diamond, and their differences were worse than predicting none (1.04 against 0.54 J/m²). The dipole is unchecked. Where two metals' barriers were calculated to differ by 0.65 eV or more, the measured difference was typically a third of that, so a ranking of metals is the calculation's, and may not hold in real contacts. The 25 electron barriers that were calculated at 0.6 eV or less, with 1.5 eV or more for holes, were 0.5 eV too low on average. About a fifth of the library was added after this comparison: most of its magnets, ordered alloys and semimetals, every crystal of over 24 atoms, and those with Pr, Nd or a noble gas. Eleven electron barriers with those metals, seven of them Cr's, were then 0.77 eV off, or 0.43 without Cr on BN, which was 2.2 eV too low. Three more were stopped unfinished.", "properties": {"electron barrier": {"bar": "missed, with an error in a change of substrate of 0.63 eV, against a bar of 0.40 and 1.31 for predicting no change", "least_change_taken_as_resolved": "0.65 eV"}, "hole barrier": {"bar": "missed, with an error in a change of substrate of 0.80 eV, against a bar of 0.40 and 1.71 for predicting no change", "least_change_taken_as_resolved": "0.8 eV"}}, "failed": {"a barrier's change between two metals on one substrate": "an error of 0.44 eV, against a bar of 0.40 and 0.38 for predicting no change", "work of separation": "an error in a change of 1.04 J/m², against a bar of 0.45 and 0.54 for predicting no change"}}, "known_limit": "Against measurements of liquid metals on crystals with a gap, this method's works of separation did worse than predicting no change. They are those of ideal, clean faces, and can be many times the measured ones, above all on diamond, SiC and nitrides.", "warnings": ["Nothing tests how far the two crystals would react in time, or whether this interface could be grown. Other faces, endings or oxygen contents can give very different values."], "caution": "Some of these results are doubtful; see the notes after them.", "substrate": {"formula": "HfS2", "space_group": "P-3m1", "lattice_lengths_A": [3.63, 3.63, 5.885], "face": "(0001)", "cells_in_the_ending": 1, "outer_planes_before_relaxing": "S, Hf at 1.4 Å, S at 2.9 Å", "on_the_relaxed_bare_face": "each element's outermost atom lies at a depth of 0.0 Å for S and 1.4 Å for Hf", "hse06_gap_eV": 1.85, "r2scan_rvv10_gap_without_spin_orbit_coupling_eV": 1.33, "spin_orbit_coupling_included": true, "bare_ionisation_energy_eV": 6.81, "bare_electron_affinity_eV": 4.96}, "film": {"formula": "CoSi2", "space_group": "Fm-3m", "lattice_lengths_A": [5.308, 5.308, 5.308], "face": "(111)", "cells_in_the_ending": 1, "outer_planes_before_relaxing": "Si, Co at 0.8 Å, Si at 1.5 Å", "on_the_relaxed_bare_face": "each element's outermost atom lies at a depth of 0.0 Å for Si and 0.7 Å for Co", "note": "The lattice lengths are the unstrained crystal's, and the bare levels the strained film's.", "bare_work_function_eV": 5.15}, "fit": "1 cell of CoSi₂(111) on 1 of HfS₂(0001), with [1-10] along [11-20], in 11.4 Å² and 24 atoms; the film is strained by −3.3% and −3.3% in the plane and +2.9% along its normal", "values": {"electron_barrier_eV": 0.23, "hole_barrier_eV": 1.61, "work_of_separation_J_per_m2": 0.55, "shortest_distance_across_A": 2.46, "interface_dipole_eV": -0.04}, "standard_errors": {"electron_barrier_eV": 0.2, "hole_barrier_eV": 0.2, "interface_dipole_eV": 0.2}, "definitions": {"electron_barrier_eV": "The substrate's conduction edge less the Fermi level.", "hole_barrier_eV": "The Fermi level less the substrate's valence edge.", "work_of_separation_J_per_m2": "The energy to part the interface into two relaxed slabs, with the film still strained.", "shortest_distance_across_A": "The shortest distance between an atom of the substrate and one of the film.", "interface_dipole_eV": "How far joining raises the film's levels against the substrate's, from where a common vacuum level puts them.", "standard_errors": "Rough allowances for tied endings, a field in a slab, charge in r²SCAN's bands or a semimetal's gap on the k-mesh. They aren't statistical, and leave out the method's own error."}, "search": ["the learned potential PET-MAD, with D3's dispersion, relaxed 32 placings, and has a work of separation of 0.71 J/m² for this one", "HfS₂ ends, before relaxing and in one cell of its face, in S, Hf at 1.4 Å, S at 2.9 Å", "CoSi₂ ends, before relaxing and in one cell of its face, in Si, Co at 0.8 Å, Si at 1.5 Å"], "other_endings": [], "bonding": "shortest distance across 2.46 Å (Si–S, the film's atom first); contacts within 1.17 times their covalent radii and 0.7 Å of both atoms' shortest: Si–S 8.8 per nm² at 2.46 Å", "structure": {"cell_A": [[3.63, 0.0, 0.0], [-1.815, 3.144, 0.0], [0.0, 0.0, 48.0]], "symbols": "S Hf S S Hf S S Hf S S Hf S Si Co Si Si Co Si Si Co Si Si Co Si", "substrate_atoms": 12, "positions_from_the_learned_potential_A": [[1.81, 1.04, 7.11], [1.81, 3.13, 8.54], [-0.0, 2.09, 9.98], [1.81, 1.05, 12.99], [0.0, 0.0, 14.43], [-0.0, 2.1, 15.86], [1.81, 1.05, 18.87], [0.0, 0.0, 20.31], [-0.0, 2.1, 21.75], [1.8, 1.05, 24.67], [3.62, 0.01, 26.07], [-0.01, 2.1, 27.56], [3.6, 0.01, 40.89], [1.79, 1.06, 40.22], [-0.02, 2.11, 39.35], [1.79, 1.06, 37.9], [-0.03, 2.11, 37.06], [3.6, 0.01, 36.21], [-0.03, 2.11, 34.75], [3.6, 0.01, 33.92], [1.79, 1.06, 33.07], [3.6, 0.01, 31.61], [1.78, 1.06, 30.79], [-0.03, 2.11, 30.04]], "relaxed_positions_A": [[1.81, 1.04, 7.11], [1.81, 3.13, 8.54], [-0.0, 2.09, 9.98], [1.81, 1.05, 12.99], [0.0, 0.0, 14.43], [0.0, 2.1, 15.86], [1.81, 1.05, 18.87], [0.0, 0.0, 20.31], [0.0, 2.1, 21.75], [1.8, 1.06, 24.67], [3.61, 0.01, 26.08], [-0.02, 2.11, 27.57], [3.64, -0.01, 40.94], [1.82, 1.04, 40.27], [0.01, 2.08, 39.41], [1.82, 1.04, 37.95], [0.01, 2.09, 37.11], [3.64, -0.01, 36.26], [-0.03, 2.11, 34.79], [3.6, 0.01, 33.96], [1.79, 1.05, 33.12], [3.6, 0.01, 31.64], [1.78, 1.06, 30.83], [-0.03, 2.11, 30.03]], "largest_force_eV_per_A": 0.019}, "notes_on_the_results": {"warnings": ["The Fermi level has reached r²SCAN's own conduction band, whose carriers hold it back, so the barriers are less sure. The edges are read just behind the relaxed atoms."]}, "run_times": ["structure search with the learned potential PET-MAD and D3 (24 atoms): 68 s on 16 vCPUs (AMD EPYC).", "r²SCAN+rVV10 potentials and edges of a bulk crystal in our DFT code (3 atoms): 5 s on 16 vCPUs (AMD EPYC).", "HSE06 band edges of a bulk crystal in our DFT code (3 atoms): 8 s on 16 vCPUs (AMD EPYC).", "r²SCAN+rVV10 relaxation of a slab in our DFT code, 3 runs (12 to 24 atoms): 11 to 176 s each on 16 vCPUs (AMD EPYC, Intel Xeon).", "r²SCAN+rVV10 single point of a slab in our DFT code, 3 runs (12 to 24 atoms): 9 to 127 s each on 16 vCPUs (AMD EPYC, Intel Xeon)."]}